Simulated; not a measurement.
{"material": "I-42d AgGaSe₂(101) on P3₁21 BaZnO₂(01-12)", "family": "junctions of semiconductors and insulators", "design": {"substrate": "BaZnO2", "film": "AgGaSe2", "fit": 1}, "method": "One abrupt interface between two stoichiometric slabs in vacuum, at 0 K, with the film strained to the substrate. Indices are on the axes of each space group's standard setting. Each crystal was relaxed beforehand in r²SCAN+rVV10 in VASP. The learned potential PET-MAD ranked its faces and endings, and with D3 chose the arrangement, and but for magnetic metals and some other magnets set the film's thinning and inner displacements and each slab's far face, which DFT holds as they are. r²SCAN+rVV10 in our DFT code (PAW, 480 eV, dipole correction) relaxed up to 6 Å on each side of the interface, and the same atoms of each slab alone, for up to three pairs of endings. The values are those of the pair with the highest work of separation less the cost of its two cuts, which is the potential's less what the bare slabs gain in DFT. Band edges are those of the unstrained bulk crystals in HSE06, plus any spin–orbit shift from r²SCAN in VASP, lined up by the atoms' potentials in each slab's middle, and followed to the interface along any field there.", "check_against_measurements": {"summary": "The valence offsets were compared with published measurements on 103 pairs, whatever face was measured, and the conduction offsets on 40, many of them derived from measured gaps. They were 0.91 and 0.93 eV off (root mean square). Half of the valence offsets were within 0.38 eV, but 19 missed by over 1 eV, and the worst by 3.9 eV. Sorted afterwards, those with a face that is said to be made neutral by a partly filled plane, or with a warning of a field, did no better than predicting no change, and those with a gap of over 6 eV were about 1.2 eV off. The work and the dipole are unchecked. About a fifth of the library was added after this comparison: most of its magnets, ordered alloys and semimetals, every crystal of over 24 atoms, and those with Pr, Nd or a noble gas.", "properties": {"valence offset": {"bar": "missed, with a mean error in a change of 0.92 eV, against a bar of 0.35 and 1.76 for predicting no change", "least_change_taken_as_resolved": "0.95 eV"}, "conduction offset": {"bar": "missed, with a mean error in a change of 0.70 eV, against a bar of 0.35 and 1.42 for predicting no change", "least_change_taken_as_resolved": "0.95 eV"}}}, "known_limit": "Our DFT code often warns that a k-mesh, which is shifted off Γ, lacks the crystal's symmetry. For 107 bulk crystals with that warning, the HSE06 gaps were within 0.1 eV of VASP's. Its effect on the slabs is untested.", "warnings": ["Nothing tests how far the two crystals would react in time, or whether this interface could be grown. Other faces, endings or oxygen contents can give very different values."], "caution": "Some of these results are doubtful; see the notes after them.", "substrate": {"formula": "BaZnO2", "space_group": "P3_121", "lattice_lengths_A": [5.863, 5.863, 6.701], "face": "(01-12)", "cells_in_the_ending": 1, "outer_planes_before_relaxing": "O, O at 0.3 Å, Ba₃Zn₂O at 1.2 Å, ZnO at 1.5 Å (the cut goes through a plane of O₂, and leaves it partly filled, with O)", "on_the_relaxed_bare_face": "each element's outermost atom lies at a depth of 0.0 Å for O, 0.8 Å for Ba and 1.1 Å for Zn", "hse06_gap_eV": 3.98, "r2scan_rvv10_gap_without_spin_orbit_coupling_eV": 2.82, "spin_orbit_coupling_included": true, "bare_ionisation_energy_eV": 5.97, "bare_electron_affinity_eV": 1.99}, "film": {"formula": "AgGaSe2", "space_group": "I-42d", "lattice_lengths_A": [5.982, 5.982, 10.955], "face": "(101)", "cells_in_the_ending": 1, "outer_planes_before_relaxing": "Se, Ga at 0.5 Å, Se at 1.2 Å, Ga at 1.8 Å", "on_the_relaxed_bare_face": "each element's outermost atom lies at a depth of 0.0 Å for Se, 1.1 Å for Ga and 3.1 Å for Ag", "note": "The lattice lengths are the unstrained crystal's, and the bare levels the strained film's.", "hse06_gap_eV": 1.39, "r2scan_rvv10_gap_without_spin_orbit_coupling_eV": 0.83, "spin_orbit_coupling_included": true, "bare_ionisation_energy_eV": 5.92, "bare_electron_affinity_eV": 4.54}, "fit": "2 cells of AgGaSe₂(101) on 1 of BaZnO₂(01-12), with [010] along [2-1-10], in 71.3 Å² and 164 atoms; the film is strained by −2.0% and −2.5% in the plane and +2.5% along its normal", "values": {"valence_offset_eV": 1.61, "conduction_offset_eV": -0.98, "work_of_separation_J_per_m2": 1.31, "shortest_distance_across_A": 1.82, "interface_dipole_eV": 1.57, "alignment": "straddling (type I), with the lower conduction edge in AgGaSe₂ and the higher valence edge in AgGaSe₂"}, "standard_errors": {}, "definitions": {"valence_offset_eV": "The film's valence edge less the substrate's.", "conduction_offset_eV": "The film's conduction edge less the substrate's.", "work_of_separation_J_per_m2": "The energy to part the interface into two relaxed slabs, with the film still strained.", "shortest_distance_across_A": "The shortest distance between an atom of the substrate and one of the film.", "interface_dipole_eV": "How far joining raises the film's levels against the substrate's, from where a common vacuum level puts them."}, "search": ["the learned potential PET-MAD, with D3's dispersion, relaxed 64 placings of 2 pairs of endings, and has a work of separation of 1.32 J/m² for this one", "BaZnO₂ ends, before relaxing and in one cell of its face, in O, O at 0.3 Å, Ba₃Zn₂O at 1.2 Å, ZnO at 1.5 Å (the cut goes through a plane of O₂, and leaves it partly filled, with O)", "AgGaSe₂ ends, before relaxing and in one cell of its face, in Se, Ga at 0.5 Å, Se at 1.2 Å, Ga at 1.8 Å"], "other_endings": ["in the same DFT with AgGaSe₂ ending in Ag, Se at 0.7 Å, Ag at 1.3 Å, Se at 2.1 Å, which ranks 0.46 J/m² behind: valence offset +1.15 eV, conduction offset −1.45 eV, dipole +0.90 eV and work of separation 0.85 J/m², with a bare ionisation energy of 5.73 eV for AgGaSe₂ and Ag–O nearest across (its joined cell's furthest atom, of Ag, moved 1.47 Å; less sure, for a rearranged joined cell)"], "bonding": "shortest distance across 1.82 Å (Ga–O, the film's atom first); contacts within 1.17 times their covalent radii and 0.7 Å of both atoms' shortest: Ga–O 2.8 per nm² at 1.82–1.86 Å, Se–Zn 2.8 per nm² at 2.55–2.64 Å, Se–Ba 5.6 per nm² at 3.12–3.63 Å", "structure": {"cell_A": [[5.863, 0.0, 0.0], [0.0, 12.166, 0.0], [0.0, 0.0, 60.48]], "symbols": "O O Zn O Ba Ba Zn Ba O Zn O O O O Zn O Ba Ba Zn Ba O Zn O O O O Zn O Ba Ba Zn Ba O Zn O O O O Zn O Ba Ba Zn Ba O Zn O O O O Zn O Ba Ba Zn Ba O Zn O O O O Zn O Ba Ba Zn Ba O Zn O O O O Zn O Ba Ba Zn Ba O Zn O O Ag Se Ag Se Ga Se Ga Se Ag Se Ag Se Ga Se Ga Se Ag Se Ag Se Ga Se Ga Se Ag Se Ag Se Ga Se Ga Se Ag Se Ag Se Ga Se Ga Se Ag Se Ag Se Ga Se Ga Se Ag Se Ag Se Ga Se Ga Se Ag Se Ag Se Ga Se Ga Se Ag Se Ag Se Ga Se Ga Se Ag Se Ag Se Ga Se Ga Se", "substrate_atoms": 84, "positions_from_the_learned_potential_A": [[5.49, 4.65, 7.46], [2.18, 8.6, 7.78], [3.78, 8.88, 8.54], [4.27, 2.1, 8.55], [0.95, 2.71, 8.25], [0.94, 6.5, 8.36], [3.62, 0.43, 8.77], [0.9, 10.53, 8.59], [4.14, 10.84, 8.74], [4.16, 4.15, 8.62], [2.49, 4.56, 9.45], [5.13, 8.23, 9.63], [1.94, 0.64, 9.83], [5.36, 4.19, 10.47], [1.23, 4.69, 11.02], [1.28, 10.14, 11.16], [3.9, 10.46, 11.39], [3.81, 2.37, 11.26], [0.51, 8.39, 11.23], [3.97, 6.27, 11.25], [1.33, 6.69, 11.36], [1.19, 12.14, 11.46], [5.35, 0.36, 12.23], [2.12, 3.97, 12.56], [5.04, 8.65, 12.76], [2.42, 0.03, 13.1], [4.15, 0.46, 13.82], [4.26, 5.89, 13.91], [1.01, 6.25, 14.01], [0.9, 10.25, 14.05], [3.43, 4.17, 14.05], [1.01, 2.09, 14.08], [4.26, 2.44, 14.18], [4.15, 7.88, 14.27], [2.42, 8.31, 14.99], [5.04, 11.86, 15.33], [2.11, 4.41, 15.56], [5.35, 7.96, 15.89], [1.22, 8.39, 16.61], [1.33, 1.66, 16.71], [3.94, 2.01, 16.81], [3.84, 6.01, 16.84], [0.5, 12.1, 16.84], [3.94, 10.02, 16.88], [1.33, 10.37, 16.98], [1.22, 3.64, 17.07], [5.35, 4.07, 17.79], [2.11, 7.62, 18.13], [5.04, 0.17, 18.35], [2.42, 3.72, 18.69], [4.15, 4.15, 19.41], [4.26, 9.59, 19.5], [1.01, 9.94, 19.6], [0.9, 1.78, 19.64], [3.43, 7.86, 19.64], [1.01, 5.78, 19.67], [4.26, 6.14, 19.77], [4.15, 11.57, 19.87], [2.42, 12.0, 20.59], [5.04, 3.38, 20.92], [2.07, 8.05, 21.12], [5.36, 11.67, 21.45], [1.21, 12.04, 22.2], [1.35, 5.29, 22.4], [3.95, 5.66, 22.43], [3.86, 9.69, 22.34], [0.45, 3.62, 22.51], [3.89, 1.57, 22.4], [1.26, 1.89, 22.53], [1.25, 7.3, 22.65], [5.38, 7.62, 23.35], [2.05, 11.37, 23.8], [5.03, 3.82, 24.12], [2.49, 7.46, 24.25], [4.2, 8.02, 24.9], [4.11, 1.19, 24.99], [0.89, 1.31, 25.03], [0.96, 5.58, 25.34], [3.63, 11.56, 25.16], [1.06, 9.42, 25.3], [4.55, 9.99, 24.77], [4.01, 3.03, 25.63], [2.18, 3.2, 26.31], [5.29, 7.66, 26.46], [1.01, 4.79, 52.45], [2.06, 0.16, 53.02], [3.89, 1.45, 51.74], [2.83, 3.8, 51.11], [4.25, 5.76, 50.81], [5.8, 1.5, 50.02], [1.24, 3.41, 49.33], [5.63, 5.23, 48.88], [4.24, 1.08, 47.98], [2.52, 2.95, 47.34], [4.23, 4.83, 46.7], [5.63, 0.67, 45.8], [1.25, 2.49, 45.34], [5.78, 4.35, 44.65], [4.18, 0.14, 43.95], [2.7, 1.95, 43.49], [4.24, 3.87, 42.6], [2.52, 5.75, 41.96], [1.3, 1.54, 41.32], [5.63, 3.47, 40.42], [1.25, 5.28, 39.96], [2.85, 1.06, 39.27], [4.18, 2.93, 38.57], [2.7, 4.75, 38.11], [1.31, 0.58, 37.22], [5.45, 2.46, 36.58], [1.3, 4.33, 35.94], [2.7, 0.18, 35.04], [4.18, 1.99, 34.58], [2.85, 3.86, 33.89], [4.18, 5.72, 33.2], [5.63, 1.46, 32.73], [1.08, 3.54, 31.95], [5.44, 5.49, 31.18], [4.55, 1.05, 30.29], [2.69, 2.98, 29.98], [3.98, 4.88, 29.38], [0.22, 0.6, 28.21], [1.47, 2.76, 27.97], [5.32, 4.03, 27.59], [3.94, 10.87, 52.45], [4.99, 6.25, 53.02], [0.96, 7.54, 51.74], [5.76, 9.88, 51.11], [1.32, 11.85, 50.81], [2.87, 7.59, 50.02], [4.18, 9.5, 49.33], [2.7, 11.31, 48.88], [1.31, 7.16, 47.98], [5.45, 9.04, 47.34], [1.3, 10.91, 46.7], [2.7, 6.76, 45.8], [4.18, 8.57, 45.34], [2.85, 10.44, 44.65], [1.25, 6.22, 43.95], [5.63, 8.03, 43.49], [1.31, 9.96, 42.6], [5.45, 11.83, 41.96], [4.23, 7.62, 41.32], [2.7, 9.55, 40.42], [4.18, 11.36, 39.96], [5.78, 7.15, 39.27], [1.25, 9.01, 38.57], [5.63, 10.83, 38.11], [4.24, 6.67, 37.22], [2.52, 8.54, 36.58], [4.23, 10.42, 35.94], [5.63, 6.26, 35.04], [1.25, 8.07, 34.58], [5.78, 9.94, 33.89], [1.25, 11.81, 33.2], [2.7, 7.54, 32.73], [4.19, 9.5, 31.81], [2.61, 11.5, 31.22], [1.49, 7.23, 30.49], [5.76, 9.14, 29.73], [1.44, 10.94, 29.19], [2.74, 6.62, 28.32], [4.4, 8.34, 27.9], [3.15, 10.48, 27.54]], "relaxed_positions_A": [[5.49, 4.65, 7.46], [2.18, 8.6, 7.78], [3.78, 8.88, 8.54], [4.27, 2.1, 8.55], [0.95, 2.71, 8.25], [0.94, 6.5, 8.36], [3.62, 0.43, 8.77], [0.9, 10.53, 8.59], [4.14, 10.84, 8.74], [4.16, 4.15, 8.62], [2.49, 4.56, 9.45], [5.13, 8.23, 9.63], [1.94, 0.64, 9.83], [5.36, 4.19, 10.47], [1.23, 4.69, 11.02], [1.28, 10.14, 11.16], [3.9, 10.46, 11.39], [3.81, 2.37, 11.26], [0.51, 8.39, 11.23], [3.97, 6.27, 11.25], [1.33, 6.69, 11.36], [1.19, 12.14, 11.46], [5.35, 0.36, 12.23], [2.12, 3.97, 12.56], [5.04, 8.65, 12.76], [2.42, 0.03, 13.1], [4.15, 0.46, 13.82], [4.26, 5.89, 13.91], [1.01, 6.25, 14.01], [0.9, 10.25, 14.05], [3.43, 4.17, 14.05], [1.01, 2.09, 14.08], [4.26, 2.44, 14.18], [4.15, 7.88, 14.27], [2.42, 8.31, 14.99], [5.04, 11.86, 15.33], [2.11, 4.41, 15.56], [5.35, 7.96, 15.89], [1.22, 8.39, 16.61], [1.33, 1.66, 16.71], [3.94, 2.01, 16.81], [3.84, 6.01, 16.84], [0.5, 12.1, 16.84], [3.94, 10.02, 16.88], [1.33, 10.37, 16.98], [1.22, 3.64, 17.07], [5.35, 4.07, 17.79], [2.11, 7.62, 18.13], [5.04, 0.17, 18.35], [2.42, 3.72, 18.69], [4.15, 4.15, 19.41], [4.26, 9.59, 19.5], [1.01, 9.94, 19.6], [0.9, 1.78, 19.64], [3.43, 7.86, 19.64], [1.01, 5.78, 19.67], [4.26, 6.14, 19.77], [4.15, 11.57, 19.87], [2.42, 12.0, 20.59], [5.04, 3.38, 20.92], [2.08, 8.05, 21.11], [5.37, 11.67, 21.45], [1.22, 12.04, 22.2], [1.35, 5.3, 22.37], [3.96, 5.66, 22.43], [3.85, 9.7, 22.35], [0.45, 3.62, 22.51], [3.89, 1.57, 22.41], [1.27, 1.89, 22.51], [1.25, 7.3, 22.65], [5.38, 7.63, 23.34], [2.07, 11.39, 23.8], [5.03, 3.81, 24.11], [2.49, 7.46, 24.25], [4.19, 8.01, 24.91], [4.12, 1.19, 24.99], [0.9, 1.33, 25.02], [0.96, 5.59, 25.33], [3.64, 11.56, 25.19], [1.07, 9.43, 25.27], [4.54, 9.99, 24.76], [4.01, 3.03, 25.65], [2.18, 3.2, 26.3], [5.3, 7.67, 26.45], [1.01, 4.79, 52.46], [2.05, 0.17, 53.03], [3.88, 1.46, 51.75], [2.82, 3.81, 51.12], [4.25, 5.77, 50.82], [5.8, 1.51, 50.03], [1.24, 3.42, 49.34], [5.62, 5.24, 48.88], [4.23, 1.09, 47.98], [2.51, 2.96, 47.35], [4.22, 4.84, 46.71], [5.62, 0.68, 45.81], [1.25, 2.49, 45.35], [5.78, 4.36, 44.66], [4.18, 0.14, 43.96], [2.69, 1.96, 43.5], [4.23, 3.88, 42.6], [2.51, 5.75, 41.97], [1.29, 1.55, 41.33], [5.62, 3.47, 40.43], [1.25, 5.29, 39.97], [2.85, 1.07, 39.28], [4.18, 2.94, 38.58], [2.69, 4.75, 38.12], [1.3, 0.59, 37.23], [5.44, 2.46, 36.59], [1.29, 4.34, 35.95], [2.69, 0.18, 35.05], [4.18, 2.0, 34.59], [2.85, 3.87, 33.9], [4.18, 5.73, 33.2], [5.62, 1.46, 32.74], [1.08, 3.55, 31.96], [5.43, 5.5, 31.18], [4.56, 1.05, 30.29], [2.69, 2.97, 29.98], [3.98, 4.88, 29.39], [0.22, 0.61, 28.2], [1.48, 2.77, 27.97], [5.32, 4.04, 27.59], [3.94, 10.88, 52.46], [4.98, 6.25, 53.03], [0.95, 7.54, 51.75], [5.76, 9.89, 51.12], [1.32, 11.85, 50.82], [2.87, 7.59, 50.03], [4.17, 9.5, 49.34], [2.69, 11.32, 48.88], [1.3, 7.17, 47.98], [5.44, 9.04, 47.35], [1.29, 10.92, 46.71], [2.69, 6.76, 45.81], [4.18, 8.58, 45.35], [2.85, 10.44, 44.66], [1.24, 6.23, 43.96], [5.62, 8.04, 43.5], [1.3, 9.96, 42.6], [5.44, 11.84, 41.97], [4.22, 7.63, 41.33], [2.69, 9.56, 40.43], [4.18, 11.37, 39.97], [5.78, 7.15, 39.28], [1.24, 9.02, 38.58], [5.62, 10.84, 38.12], [4.23, 6.67, 37.23], [2.51, 8.55, 36.59], [4.22, 10.43, 35.95], [5.62, 6.27, 35.05], [1.25, 8.08, 34.59], [5.78, 9.95, 33.9], [1.24, 11.81, 33.2], [2.69, 7.55, 32.74], [4.19, 9.52, 31.82], [2.6, 11.51, 31.22], [1.5, 7.25, 30.49], [5.76, 9.14, 29.73], [1.43, 10.95, 29.19], [2.74, 6.63, 28.32], [4.41, 8.34, 27.9], [3.14, 10.48, 27.54]], "largest_force_eV_per_A": 0.03}, "notes_on_the_results": {"warnings": ["BaZnO₂'s bare levels, and so the dipole, are those of its partly filled plane, and may be far from a real surface's. So may the line-up, where the crystals hardly bond."]}, "run_times": ["structure search with the learned potential PET-MAD and D3 (164 atoms): 380 s on 16 vCPUs (AMD EPYC).", "r²SCAN+rVV10 potentials and edges of a bulk crystal in our DFT code, 2 runs (8 to 12 atoms): 7 to 10 s each on 16 vCPUs (Intel Xeon).", "HSE06 band edges of a bulk crystal in our DFT code, 2 runs (8 to 12 atoms): 13 to 15 s each on 16 vCPUs (AMD EPYC).", "r²SCAN+rVV10 relaxation of a slab in our DFT code, 5 runs (80 to 164 atoms): 61 to 924 s each on 16 vCPUs (AMD EPYC).", "r²SCAN+rVV10 single point of a slab in our DFT code, 5 runs (80 to 164 atoms): 31 to 399 s each on 16 vCPUs (AMD EPYC, Intel Xeon)."]}